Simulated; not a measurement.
{"material": "Pm-3m Ti₃AlN(110) on P2₁/c SrBiO₃(010)", "family": "metals on semiconductors and insulators", "design": {"substrate": "SrBiO3", "film": "Ti3AlN", "fit": 1}, "method": "One abrupt interface between two stoichiometric slabs in vacuum, at 0 K, with the film strained to the substrate. Indices are on the axes of each space group's standard setting. Each crystal was relaxed beforehand in r²SCAN+rVV10 in VASP. The learned potential PET-MAD ranked its faces and endings, and with D3 chose the arrangement, and but for magnetic metals and some other magnets set the film's thinning and inner displacements and each slab's far face, which DFT holds as they are. r²SCAN+rVV10 in our DFT code (PAW, 480 eV, dipole correction) relaxed up to 6 Å on each side of the interface, and the same atoms of each slab alone, for up to three pairs of endings. The values are those of the pair with the highest work of separation less the cost of its two cuts, which is the potential's less what the bare slabs gain in DFT. Band edges are those of the unstrained bulk crystals in HSE06, plus any spin–orbit shift from r²SCAN in VASP, lined up by the atoms' potentials in each slab's middle, and followed to the interface along any field there.", "check_against_measurements": {"summary": "The barriers were compared with published measurements on 249 pairs, whatever face was measured and with a pair's two barriers related by its measured gap, and were 0.45 eV off for electrons and 0.53 for holes (root mean square), with the largest misses on wide gaps. Their differences between two substrates under one metal beat predicting none, though for electrons only narrowly without the gaps of over 5 eV, but those between two metals on one substrate didn't: they were 0.44 eV off against 0.38, though 70% of those measured at 0.2 eV or more had the right sign. The works were compared with those of 62 pairs, mostly from liquid drops on ceramics or glass and then raised by 28% (the median by which the solid metals' calculated surface energies exceed their liquids' measured surface tensions), and were 0.76 J/m² too high on average, most of all on nitrides, SiC and diamond, and their differences were worse than predicting none (1.04 against 0.54 J/m²). The dipole is unchecked. Where two metals' barriers were calculated to differ by 0.65 eV or more, the measured difference was typically a third of that, so a ranking of metals is the calculation's, and may not hold in real contacts. The 25 electron barriers that were calculated at 0.6 eV or less, with 1.5 eV or more for holes, were 0.5 eV too low on average. About a fifth of the library was added after this comparison: most of its magnets, ordered alloys and semimetals, every crystal of over 24 atoms, and those with Pr, Nd or a noble gas. Eleven electron barriers with those metals, seven of them Cr's, were then 0.77 eV off, or 0.43 without Cr on BN, which was 2.2 eV too low. Three more were stopped unfinished.", "properties": {"electron barrier": {"bar": "missed, with an error in a change of substrate of 0.63 eV, against a bar of 0.40 and 1.31 for predicting no change", "least_change_taken_as_resolved": "0.65 eV"}, "hole barrier": {"bar": "missed, with an error in a change of substrate of 0.80 eV, against a bar of 0.40 and 1.71 for predicting no change", "least_change_taken_as_resolved": "0.8 eV"}}, "failed": {"a barrier's change between two metals on one substrate": "an error of 0.44 eV, against a bar of 0.40 and 0.38 for predicting no change", "work of separation": "an error in a change of 1.04 J/m², against a bar of 0.45 and 0.54 for predicting no change"}}, "known_limit": "Against measurements of liquid metals on crystals with a gap, this method's works of separation did worse than predicting no change. They are those of ideal, clean faces, and can be many times the measured ones, above all on diamond, SiC and nitrides.", "warnings": ["Spin–orbit coupling may close or invert SrBiO₃'s gap, which these edges don't allow for, so they may be out by a few tenths of an eV.", "Nothing tests how far the two crystals would react in time, or whether this interface could be grown. Other faces, endings or oxygen contents can give very different values."], "caution": "Some of these results are doubtful; see the notes after them.", "substrate": {"formula": "SrBiO3", "space_group": "P2_1/c", "lattice_lengths_A": [5.937, 6.121, 10.35], "face": "(010)", "cells_in_the_ending": 1, "outer_planes_before_relaxing": "O₂, SrO at 1.0 Å, Bi₂O at 1.4 Å, Sr at 1.6 Å", "on_the_relaxed_bare_face": "each element's outermost atom lies at a depth of 0.0 Å for O, 0.7 Å for Sr and 0.8 Å for Bi", "hse06_gap_eV": 1.09, "r2scan_rvv10_gap_without_spin_orbit_coupling_eV": 0.68, "spin_orbit_coupling_included": true, "bare_ionisation_energy_eV": 5.26, "bare_electron_affinity_eV": 4.17}, "film": {"formula": "Ti3AlN", "space_group": "Pm-3m", "lattice_lengths_A": [4.11, 4.11, 4.11], "face": "(110)", "cells_in_the_ending": 1, "outer_planes_before_relaxing": "Ti₂, TiAlN at 1.5 Å, Ti₂ at 2.9 Å", "on_the_relaxed_bare_face": "each element's outermost atom lies at a depth of 0.0 Å for Ti, 1.2 Å for Al and 1.3 Å for N", "note": "The lattice lengths are the unstrained crystal's, and the bare levels the strained film's.", "bare_work_function_eV": 3.4}, "fit": "2 cells of Ti₃AlN(110) on 1 of SrBiO₃(010), with [1-10] along [100], in 50.3 Å² and 120 atoms; the film is strained by +3.2% and +2.1% in the plane and −2.3% along its normal", "values": {"electron_barrier_eV": -0.2, "hole_barrier_eV": 1.29, "work_of_separation_J_per_m2": 4.83, "shortest_distance_across_A": 1.9, "interface_dipole_eV": -0.57}, "standard_errors": {"work_of_separation_J_per_m2": 0.02, "electron_barrier_eV": 0.22, "hole_barrier_eV": 0.22, "interface_dipole_eV": 0.2, "shortest_distance_across_A": 0.01}, "definitions": {"electron_barrier_eV": "The substrate's conduction edge less the Fermi level.", "hole_barrier_eV": "The Fermi level less the substrate's valence edge.", "work_of_separation_J_per_m2": "The energy to part the interface into two relaxed slabs, with the film still strained.", "shortest_distance_across_A": "The shortest distance between an atom of the substrate and one of the film.", "interface_dipole_eV": "How far joining raises the film's levels against the substrate's, from where a common vacuum level puts them.", "standard_errors": "Rough allowances for tied endings, a field in a slab, charge in r²SCAN's bands or a semimetal's gap on the k-mesh. They aren't statistical, and leave out the method's own error."}, "search": ["the learned potential PET-MAD, with D3's dispersion, relaxed 64 placings of 6 pairs of endings, and has a work of separation of 4.94 J/m² for this one", "SrBiO₃ ends, before relaxing and in one cell of its face, in O₂, SrO at 1.0 Å, Bi₂O at 1.4 Å, Sr at 1.6 Å", "Ti₃AlN ends, before relaxing and in one cell of its face, in Ti₂, TiAlN at 1.5 Å, Ti₂ at 2.9 Å"], "other_endings": ["in the same DFT with SrBiO₃ ending in O, O at 0.6 Å, SrO at 1.6 Å, Bi₂O at 2.0 Å (the cut goes through a plane of O₂, and leaves it partly filled, with O), which ranks 0.05 J/m² behind: electron barrier −0.36 eV, hole barrier 1.45 eV, dipole −0.49 eV and work of separation 4.80 J/m², with a bare ionisation energy of 5.34 eV for SrBiO₃ and Ti–O nearest across (its joined cell's furthest atom, of O, moved 2.79 Å; less sure, for charge in r²SCAN's own bands, a negative barrier, a rearranged joined cell and the start of a reaction or of mixing)", "in the same DFT with Ti₃AlN ending in Ti, TiAlN at 1.5 Å, Ti₂ at 2.9 Å (the cut goes through a plane of Ti₂, and leaves it partly filled, with Ti), which ranks 0.64 J/m² behind: electron barrier −0.38 eV, hole barrier 1.47 eV, dipole −0.82 eV and work of separation 4.10 J/m², with a bare work function of 2.97 eV for Ti₃AlN and Ti–O nearest across (its joined cell's furthest atom, of O, moved 1.44 Å; less sure, for charge in r²SCAN's own bands, a negative barrier, a rearranged joined cell and the start of a reaction or of mixing)", "another pair of endings ties with the first, in this ranking or in the potential's alone, so its values could have come first"], "bonding": "shortest distance across 1.90 Å (Ti–O, the film's atom first); contacts within 1.17 times their covalent radii and 0.7 Å of both atoms' shortest: Ti–O 13.9 per nm² at 1.90–2.11 Å", "structure": {"cell_A": [[5.937, 0.0, 0.0], [-0.0, 8.479, 0.0], [0.0, 0.0, 48.0]], "symbols": "O O Sr O Bi Bi O Sr O O O O Sr O Bi Bi O Sr O O O O Sr O Bi Bi O Sr O O O O Sr O Bi Bi O Sr O O O O Sr O Bi Bi O Sr O O O O Sr O Bi Bi O Sr O O O O Sr O Bi Bi O Sr O O O O Sr O Bi Bi O Sr O O Ti Al N Ti Ti Ti Al N Ti Ti Ti Al N Ti Ti Ti Al N Ti Ti Ti Al N Ti Ti Ti Al N Ti Ti Ti Al N Ti Ti Ti Al N Ti Ti", "substrate_atoms": 80, "positions_from_the_learned_potential_A": [[2.2, 4.13, 6.51], [2.02, 0.18, 6.58], [3.01, 6.36, 7.18], [5.59, 2.02, 7.17], [0.25, 0.07, 7.57], [0.3, 4.19, 7.26], [0.53, 6.46, 7.62], [3.16, 2.16, 7.56], [4.3, 8.16, 8.41], [4.08, 4.81, 8.8], [0.99, 0.39, 9.45], [1.09, 3.92, 9.27], [5.82, 6.31, 10.12], [3.49, 2.25, 10.15], [2.94, 4.28, 10.43], [2.95, 0.02, 10.47], [2.32, 6.28, 10.73], [0.01, 2.21, 10.77], [4.69, 4.68, 11.61], [4.83, 7.99, 11.75], [1.86, 3.75, 12.2], [1.72, 0.44, 12.33], [3.05, 6.37, 13.19], [5.32, 2.02, 13.25], [0.0, 0.0, 13.5], [5.94, 4.24, 13.5], [0.62, 6.46, 13.76], [2.89, 2.11, 13.81], [4.22, 8.04, 14.67], [4.08, 4.73, 14.81], [1.11, 0.49, 15.26], [1.25, 3.8, 15.39], [5.86, 6.35, 16.25], [3.58, 2.22, 16.31], [2.97, 4.24, 16.56], [2.97, 0.0, 16.56], [2.35, 6.26, 16.82], [0.08, 2.13, 16.87], [4.69, 4.68, 17.73], [4.83, 7.99, 17.87], [1.86, 3.75, 18.32], [1.72, 0.44, 18.45], [3.05, 6.37, 19.31], [5.32, 2.02, 19.37], [0.0, 0.0, 19.62], [5.94, 4.24, 19.62], [0.62, 6.46, 19.88], [2.89, 2.11, 19.93], [4.22, 8.04, 20.79], [4.08, 4.73, 20.93], [1.11, 0.49, 21.38], [1.25, 3.8, 21.51], [5.86, 6.35, 22.37], [3.58, 2.22, 22.43], [2.97, 4.24, 22.68], [2.97, 0.0, 22.68], [2.35, 6.26, 22.94], [0.08, 2.13, 22.99], [4.69, 4.68, 23.85], [4.83, 7.99, 23.99], [1.86, 3.75, 24.44], [1.72, 0.44, 24.57], [3.13, 6.38, 25.45], [5.38, 2.14, 25.85], [0.04, 8.43, 25.76], [0.08, 4.31, 25.71], [0.9, 6.33, 26.32], [2.92, 2.11, 25.95], [4.05, 7.84, 27.51], [4.29, 4.77, 27.37], [1.2, 0.25, 27.95], [1.39, 3.7, 27.52], [5.82, 6.47, 28.54], [3.46, 2.14, 28.49], [2.91, 4.2, 28.84], [2.92, 0.15, 29.04], [1.47, 6.46, 31.09], [5.84, 2.18, 28.64], [5.51, 4.28, 30.31], [5.48, 0.18, 30.39], [5.4, 2.21, 41.49], [2.43, 2.21, 41.37], [5.4, 4.33, 41.36], [3.85, 4.32, 40.15], [1.01, 4.32, 40.15], [2.43, 2.21, 38.58], [5.4, 2.21, 38.64], [2.43, 4.33, 38.64], [0.96, 4.32, 37.21], [3.92, 4.33, 37.22], [5.36, 2.21, 35.89], [2.38, 2.21, 35.76], [5.41, 4.33, 35.79], [3.8, 4.32, 34.49], [0.81, 4.36, 34.18], [2.47, 2.22, 32.91], [5.42, 2.21, 33.1], [2.49, 4.32, 32.88], [1.14, 4.58, 31.39], [4.31, 4.25, 31.82], [5.4, 6.44, 41.49], [2.43, 6.45, 41.37], [5.4, 0.09, 41.36], [3.85, 0.08, 40.15], [1.01, 0.08, 40.15], [2.43, 6.45, 38.58], [5.4, 6.45, 38.64], [2.43, 0.09, 38.64], [0.96, 0.09, 37.21], [3.92, 0.09, 37.22], [5.32, 6.44, 35.88], [2.37, 6.45, 35.75], [5.41, 0.09, 35.8], [3.8, 0.09, 34.51], [0.81, 0.05, 34.2], [2.54, 6.45, 32.87], [5.29, 6.45, 33.1], [2.47, 0.11, 32.92], [1.09, 8.33, 31.46], [4.27, 0.17, 31.85]], "relaxed_positions_A": [[2.2, 4.13, 6.51], [2.02, 0.18, 6.58], [3.01, 6.36, 7.18], [5.59, 2.02, 7.17], [0.25, 0.07, 7.57], [0.3, 4.19, 7.26], [0.53, 6.46, 7.62], [3.16, 2.16, 7.56], [4.3, 8.16, 8.41], [4.08, 4.81, 8.8], [0.99, 0.39, 9.45], [1.09, 3.92, 9.27], [5.82, 6.31, 10.12], [3.49, 2.25, 10.15], [2.94, 4.28, 10.43], [2.95, 0.02, 10.47], [2.32, 6.28, 10.73], [0.01, 2.21, 10.77], [4.69, 4.68, 11.61], [4.83, 7.99, 11.75], [1.86, 3.75, 12.2], [1.72, 0.44, 12.33], [3.05, 6.37, 13.19], [5.32, 2.02, 13.25], [0.0, 0.0, 13.5], [5.94, 4.24, 13.5], [0.62, 6.46, 13.76], [2.89, 2.11, 13.81], [4.22, 8.04, 14.67], [4.08, 4.73, 14.81], [1.11, 0.49, 15.26], [1.25, 3.8, 15.39], [5.86, 6.35, 16.25], [3.58, 2.22, 16.31], [2.97, 4.24, 16.56], [2.97, 0.0, 16.56], [2.35, 6.26, 16.82], [0.08, 2.13, 16.87], [4.69, 4.68, 17.73], [4.83, 7.99, 17.87], [1.86, 3.75, 18.32], [1.72, 0.44, 18.45], [3.05, 6.37, 19.31], [5.32, 2.02, 19.37], [0.0, 0.0, 19.62], [5.94, 4.24, 19.62], [0.62, 6.46, 19.88], [2.89, 2.11, 19.93], [4.22, 8.04, 20.79], [4.08, 4.73, 20.93], [1.11, 0.49, 21.38], [1.25, 3.8, 21.51], [5.86, 6.35, 22.37], [3.58, 2.22, 22.43], [2.97, 4.24, 22.68], [2.97, 0.0, 22.68], [2.35, 6.26, 22.94], [0.08, 2.13, 22.99], [4.69, 4.68, 23.85], [4.83, 7.99, 23.99], [1.86, 3.75, 24.44], [1.72, 0.44, 24.57], [3.14, 6.38, 25.48], [5.4, 2.14, 25.73], [0.04, 8.44, 25.78], [0.1, 4.31, 25.73], [0.93, 6.33, 26.39], [2.94, 2.1, 25.94], [4.03, 7.89, 27.49], [4.24, 4.78, 27.34], [1.22, 0.32, 27.93], [1.39, 3.65, 27.51], [5.79, 6.5, 28.58], [3.52, 2.15, 28.45], [2.91, 4.18, 28.82], [2.92, 0.17, 29.04], [1.44, 6.45, 31.07], [5.87, 2.18, 28.75], [5.48, 4.33, 30.26], [5.48, 0.09, 30.33], [5.39, 2.2, 41.47], [2.42, 2.2, 41.35], [5.39, 4.33, 41.34], [3.85, 4.32, 40.13], [1.0, 4.32, 40.13], [2.43, 2.2, 38.56], [5.4, 2.21, 38.62], [2.43, 4.32, 38.62], [0.95, 4.32, 37.19], [3.91, 4.32, 37.2], [5.32, 2.2, 35.85], [2.37, 2.21, 35.74], [5.4, 4.32, 35.76], [3.76, 4.3, 34.47], [0.75, 4.35, 34.15], [2.42, 2.22, 32.9], [5.38, 2.2, 33.02], [2.45, 4.33, 32.84], [1.1, 4.57, 31.37], [4.26, 4.27, 31.77], [5.39, 6.44, 41.47], [2.42, 6.44, 41.35], [5.39, 0.09, 41.34], [3.85, 0.08, 40.13], [1.0, 0.08, 40.13], [2.43, 6.44, 38.56], [5.4, 6.45, 38.62], [2.43, 0.09, 38.62], [0.95, 0.08, 37.19], [3.91, 0.08, 37.2], [5.27, 6.44, 35.85], [2.37, 6.44, 35.73], [5.4, 0.09, 35.77], [3.76, 0.1, 34.49], [0.74, 0.05, 34.17], [2.49, 6.44, 32.89], [5.28, 6.44, 33.05], [2.45, 0.09, 32.86], [1.07, 8.34, 31.42], [4.23, 0.14, 31.8]], "largest_force_eV_per_A": 0.025}, "notes_on_the_results": {"warnings": ["The Fermi level has reached r²SCAN's own conduction band, whose carriers hold it back, so the barriers are less sure. The edges are read just behind the relaxed atoms.", "A negative barrier's size isn't reliable, since the edges were corrected after the charge had settled, and the k-mesh misses the band's extremum. It means that there is little or no barrier, and that the other is about the gap.", "The joined cell has rearranged, moving an atom of O in SrBiO₃ by 2.2 Å, and another search could end elsewhere.", "The crystals have begun to react or mix, and the values include that. These atoms have lost at least half of their shortest bonds to their own crystal, and are bonded to the other: 2 O of SrBiO₃ (from Bi to Ti)."]}, "run_times": ["structure search with the learned potential PET-MAD and D3 (120 atoms): 475 s on 16 vCPUs (AMD EPYC).", "r²SCAN+rVV10 potentials and edges of a bulk crystal in our DFT code (20 atoms): 9 s on 16 vCPUs (AMD EPYC).", "HSE06 band edges of a bulk crystal in our DFT code (20 atoms): 9 s on 60 vCPUs (AMD EPYC).", "r²SCAN+rVV10 relaxation of a slab in our DFT code, 7 runs (40 to 120 atoms): 58 to 451 s each on 16 vCPUs (AMD EPYC, Intel Xeon).", "r²SCAN+rVV10 single point of a slab in our DFT code, 7 runs (40 to 120 atoms): 26 to 347 s each on 16 vCPUs (AMD EPYC, Intel Xeon)."]}